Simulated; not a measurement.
{"reaction": "Pt(CH3)2(CO)2 + SiF2 → Pt(SiF2CH3)(CH3)(CO)2", "what": "Insertion in the gas: SiF2 inserts into the Pt–CH3 bond.", "about": "One reaction of two uncharged molecules in the gas. The first is a precursor for atomic layer or chemical vapour deposition, a fragment of one or the product of its earlier exchanges, and the other a co-reactant, etchant, by-product or radical that it may meet. Such reactions run where doses overlap, and are only analogues of those on a surface. The reaction was listed by rule, so the same pair may react faster in another way, and its molecules may never have been made. Each is taken as a monomer, though some, such as BH3 and many of Al's, dimerise. Formulas show which atoms are joined, and no multiple bonds.", "method": {"program": "PySCF 2.15.1, in Gaussian basis sets with density fitting. Elements beyond Kr have scalar-relativistic core potentials, and lighter ones no relativity.", "search": "The learned potential OrbMol-v2 searched each molecule's shapes, conformers and spins. It sought the path from random guesses with the bonds half made, and by drawing the free molecules together, and followed each saddle down on both sides. Isomers of one complex are taken to interconvert freely.", "structures": "The lowest few forms of each molecule and the lowest path's saddles were relaxed in ωB97X-D3(BJ), in def2-TZVP with def2-SVP on C and H. So were that path's intermediates, and the reactants' complex and the deepest one where the potential binds them by over 34 kJ/mol, in one whole spin. That functional also gave the harmonic vibrations (by finite differences), the dipoles, the Mayer bond orders and the Hirshfeld charges, whose free atoms are spherical, spin-restricted Hartree–Fock ones.", "energies": "Single points on those structures in def2-TZVPD, with no counterpoise correction. ωB97M-V is the main method, and each molecule has the spin that is lowest in it. Open shells are unrestricted, and so is a singlet saddle, pair's complex or molecule with a partly filled d shell, where ωB97X-D3(BJ) finds that lower. Those states were tested for stability only in that functional, from which the others start. The d⁰ molecules of Cr, Ru and Os were tested too, unless a doubt says otherwise, but are taken as open shells only where all four functionals prefer that by 8 kJ/mol or more, since exact exchange favours it. Other singlet molecules are restricted and untested. r²SCAN has no exact exchange, and usually puts barriers too low. Spin–orbit coupling is left out, but for the levels of free O, OH and halogen atoms, which are from separate first-order PBE0 runs in our DFT code.", "CCSD(T)": "On restricted Hartree–Fock orbitals with a frozen core, in def2-TZVPP, plus MP2's change on going to def2-QZVPP. It isn't extrapolated to a complete basis. Transition metals' outer s and p shells, and the d shells of Ga to Br and In to I, are correlated in these valence bases with no counterpoise correction, which overbinds their saddles and complexes (by up to 26 kJ/mol, or 39%, in a few tests in MP2).", "thermal_terms": "Ideal gases at 1 bar, of rigid rotors with unscaled harmonic vibrations, each in one conformer. The entropy of modes under about 100 cm⁻¹ is damped by Grimme's formula. All the methods share these terms.", "rates": "Transition-state theory from the free reactants over each saddle, with Eckart's tunnelling. That is in series with their meeting, as hard spheres 5 Å across, and with the products' parting, by detailed balance with such a meeting (or for a single product, with its falling apart at kT/h). They're forward rates, in the limit of high pressure, with any complex in a steady state. An error of 10 kJ/mol changes one eightfold at 300 °C. The shared entropies' error can be tenfold too, and isn't in the spread."}, "known_errors": ["Against measurements on small molecules, ωB97M-V missed three of our five marks. Its reaction enthalpies are off by 7 kJ/mol on average (8%) in 27 cases with no transition metal, which passed, and by 20 (24%) in 14 with one, which missed. Its 16 rates of abstraction are off threefold on average, which passed. Its 12 other rates are off twentyfold, and their changes between like cases by 106%, which missed. The worst are its only two of transition metals: Ti(NMe2)4 with NH3 is ten million times too slow, for no known reason, and Fe(CO)4 with H2, which changes spin, 20,000 times too fast. Its 20 activation energies are off by 7 kJ/mol (42%), which missed. In that order CCSD(T), which lacks that Ti case, is off by 6%, 16%, elevenfold, eightfold and 21%. Four more cases have no calculated rate. Nearly all the rates are of silanes and germanes, and none is of Mo, W, Ru, Rh or Ir, nor of an exchange between centres, a silylation, an addition to an oxo or a transfer of O.", "In 47 random cases with a rate, most of them small, a separate search from other random starts gave one over ten times higher in 1 (2%), by 300,000 times, and over ten times lower in 2.", "DFT refines only the potential's lowest saddle for a stage, unless that fails. "], "molecules": {"Pt(CH3)2(CO)2": {"spin": "singlet", "reacting_bonds": ["Pt–C 2.09 Å, order 0.88"], "charges_e": ["Pt +0.27"], "dipole_D": 1.46, "symmetry_number": 2}, "SiF2": {"spin": "singlet", "dipole_D": 1.09, "symmetry_number": 2}, "Pt(SiF2CH3)(CH3)(CO)2": {"spin": "singlet", "reacting_bonds": ["Pt–Si 2.34 Å, order 0.84", "Si–C 1.85 Å, order 1.14"], "charges_e": ["Pt +0.18", "Si +0.34"], "dipole_D": 3.76, "symmetry_number": 1}}, "the_parted_bond_in_the_product": "Pt–C 3.57 Å, order 0.00", "reaction_enthalpy_at_298_K_kJ_mol": {"ωB97M-V": -235.0, "PW6B95-D3(BJ)": -238.5, "PBE0-D3(BJ)": -249.2, "r²SCAN-D4": -252.4, "CCSD(T)": -236.2, "range": "17.4 kJ/mol, 7% of their mean size", "signs": "agree"}, "of_which_zero_point_kJ_mol": 6.5, "reaction_entropy_at_298_K_J_mol_K": -170.7, "ωB97M-V_reaction_free_energy_at_1_bar_kJ_mol": {"100 °C": -170.9, "200 °C": -153.5, "300 °C": -136.2, "400 °C": -119.1}, "paths": [{"whole_spin": "singlet", "tries": 128, "path": "The lowest found. A lower one may exist.", "stages": [{"saddle_between": "the reactants' complex and the product, by descents on the potential, whose saddle is like this one", "imaginary_mode_cm-1": "292i", "enthalpy_over_the_free_reactants_at_298_K_kJ_mol": {"ωB97M-V": 12.4, "PW6B95-D3(BJ)": -0.2, "PBE0-D3(BJ)": -13.4, "r²SCAN-D4": -24.7, "CCSD(T)": 3.8, "range": "37.1 kJ/mol, 340% of their mean size", "signs": "differ"}, "of_which_zero_point_kJ_mol": 5.6, "entropy_at_298_K_J_mol_K": -184.4, "parting": ["Pt–C 2.31 Å, order 0.51"], "forming": ["Pt–Si 2.30 Å, order 0.84", "Si–C 2.33 Å, order 0.48"], "charge_on_the_first_reactants_atoms_e": 0.1, "structure_Å": "Pt 0.00 0.00 0.00; C 0.61 1.15 1.91; H -0.09 1.58 2.65; H 1.05 0.28 2.42; H 1.38 1.90 1.71; C -1.17 -1.20 1.28; H -0.53 -1.97 1.74; H -1.61 -0.60 2.09; H -1.98 -1.69 0.73; C 1.15 1.14 -1.11; O 1.83 1.81 -1.73; C 0.30 -1.63 -0.93; O 0.41 -2.62 -1.49; F -2.36 1.80 1.87; Si -1.27 1.78 0.70; F -0.80 3.31 0.64"}], "lowest_complexes_found": [{"what": "the reactants' complex", "enthalpy_over_the_free_reactants_at_298_K_kJ_mol": {"ωB97M-V": -33.4, "PW6B95-D3(BJ)": -41.2, "PBE0-D3(BJ)": -46.9, "r²SCAN-D4": -55.5, "range": "22.1 kJ/mol, 50% of their mean size", "signs": "agree"}, "entropy_at_298_K_J_mol_K": -152.5, "parting": ["Pt–C 2.08 Å, order 0.89"], "forming": ["Pt–Si 2.59 Å, order 0.66", "Si–C 3.40 Å, order 0.02"], "charge_on_the_first_reactants_atoms_e": 0.23}]}], "rates": {"°C": [100, 200, 300, 400], "log10_rate_constant_cm3_per_molecule_and_s": {"ωB97M-V": [-17.8, -17.2, -16.8, -16.5], "PW6B95-D3(BJ)": [-16.0, -15.8, -15.7, -15.5], "PBE0-D3(BJ)": [-14.2, -14.4, -14.5, -14.5], "r²SCAN-D4": [-12.6, -13.1, -13.4, -13.6], "CCSD(T)": [-16.6, -16.3, -16.0, -15.8], "range": [5.2, 4.1, 3.4, 2.9]}, "ωB97M-V_log10_chance_per_collision": [-8.3, -7.8, -7.4, -7.1], "ωB97M-V_limited_at_300_°C_by": "a saddle", "ωB97M-V_tunnelling_factor_at_the_highest_saddle": [1.1, 1.0, 1.0, 1.0]}, "doubts": ["A single product has to lose its energy in collisions, so at a reactor's low pressure the rate can be far lower, or the product may fall apart in another way."], "run_times": ["search over shapes, conformers and spins, with the learned potential OrbMol-v2, 3 runs (3 to 16 atoms): 10 to 58 s each on 4 vCPUs (AMD EPYC).", "ωB97X-D3(BJ) relaxations and vibrations, and single points in four functionals, in PySCF, 2 runs (13 to 16 atoms): 477 to 2,247 s each on 8 vCPUs (AMD EPYC).", "ωB97X-D3(BJ) relaxations and vibrations, and single points in four functionals, in PySCF (3 atoms): 40 s on 4 vCPUs (AMD EPYC).", "search for a reaction's path, with the learned potential OrbMol-v2, 2 runs (16 atoms): 400 to 462 s each on 16 vCPUs (AMD EPYC).", "ωB97X-D3(BJ) saddle search and vibrations, and single points in four functionals, in PySCF (16 atoms): 1,705 s on 8 vCPUs (AMD EPYC).", "ωB97X-D3(BJ) relaxation of a complex, its vibrations, and single points in four functionals, in PySCF (16 atoms): 1,657 s on 8 vCPUs (AMD EPYC).", "CCSD(T) in a triple-zeta basis, and MP2 in that and a quadruple-zeta one, in PySCF, 2 runs (16 atoms): 4,708 to 6,270 s each on 32 vCPUs (AMD EPYC).", "CCSD(T) in a triple-zeta basis, and MP2 in that and a quadruple-zeta one, in PySCF (13 atoms): 2,012 s on 16 vCPUs (Intel Xeon).", "CCSD(T) in a triple-zeta basis, and MP2 in that and a quadruple-zeta one, in PySCF (3 atoms): 43 s on 4 vCPUs (AMD EPYC)."]}